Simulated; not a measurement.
{"material": "amorphous Si₆₅Ta₃₅ oxynitride with 23% N", "family": "silicate, aluminate and oxynitride glasses", "design": {"Al": 0, "Mg": 0, "Sr": 0, "La": 0, "Y": 0, "Sc": 0, "Ta": 35, "Ti": 0, "nitrogen": 23}, "nominal_atomic_percent": {"Si": 22.03, "Ta": 11.86, "O": 50.9, "N": 15.21}, "method": "One small cell of this glass, which a learned potential quenched from the melt. r²SCAN in the DFT code relaxed the atoms without spin, in a cell whose volume the potential had set, and HSE06 was run on the result. A gap lies between a cell's highest filled and lowest empty levels at Γ, so tail and defect states count. The formation energy is from the elements' crystals and O₂ and N₂ molecules, with no correction. The quench is many orders of magnitude faster than any real melt's, and the glass has no hydrogen or pores, so a deposited film may be denser or lighter. This composition may crystallise, unmix or lose nitrogen when it is really melted.", "check_against_measurements": "None of these values has been checked against measurements.", "atoms_in_the_cell": {"N": 13, "O": 41, "Si": 19, "Ta": 9}, "shows_crystalline_order": false, "formation_energy_ev_per_atom": -2.377, "r2scan_gap_ev": 2.675, "hse06_gap_ev": 3.685, "relaxation": {"converged": true, "steps": 9, "energy_change_ev": -0.285, "largest_force_left_ev_per_angstrom": 0.019}, "structure_from_the_learned_potential": {"cubic_cell_side_angstrom": 10.65, "positions_angstrom": {"N": [[8.336, 5.419, 6.748], [2.029, 8.522, 3.005], [2.928, 10.039, 1.323], [4.766, 7.614, 2.468], [0.497, 7.219, 7.087], [6.521, 9.285, 7.695], [0.043, 1.839, 6.078], [1.416, 2.71, 8.494], [7.939, 2.672, 5.536], [7.022, 0.842, 3.223], [10.5, 10.216, 1.559], [1.372, 5.592, 2.806], [9.426, 3.404, 8.117]], "O": [[3.885, 3.804, 8.681], [8.286, 1.172, 7.661], [4.509, 1.783, 4.001], [4.593, 9.984, 3.403], [6.765, 5.588, 4.192], [7.083, 7.44, 9.716], [9.352, 0.838, 4.003], [5.794, 5.387, 7.169], [2.789, 2.232, 6.059], [7.659, 4.905, 9.639], [2.869, 8.62, 6.739], [4.674, 7.552, 8.627], [7.413, 10.525, 5.654], [8.61, 8.199, 6.187], [10.26, 1.205, 9.828], [10.528, 7.474, 4.25], [5.226, 1.278, 6.536], [3.211, 1.842, 10.359], [8.278, 0.088, 0.534], [5.861, 1.117, 9.406], [9.676, 6.164, 8.899], [5.258, 5.552, 10.221], [1.758, 8.696, 9.029], [2.274, 4.266, 0.072], [2.266, 6.704, 5.052], [7.055, 6.22, 1.442], [5.108, 3.66, 5.562], [3.75, 10.344, 8.742], [0.532, 2.937, 3.642], [5.171, 1.03, 1.44], [10.453, 3.775, 10.495], [7.789, 8.664, 2.615], [9.887, 4.615, 2.12], [2.84, 6.033, 7.535], [9.822, 9.209, 9.645], [1.633, 0.186, 7.352], [6.388, 8.126, 4.92], [10.171, 5.01, 4.884], [5.473, 9.364, 10.384], [1.231, 0.43, 3.638], [0.7, 6.76, 0.061]], "Si": [[10.519, 2.732, 9.278], [3.682, 8.91, 2.518], [1.535, 1.777, 7.031], [6.799, 6.018, 10.502], [2.546, 9.65, 7.961], [7.791, 1.168, 4.689], [2.712, 3.143, 9.574], [4.34, 2.244, 5.547], [1.422, 10.023, 2.321], [7.152, 8.911, 6.085], [2.158, 7.162, 6.592], [5.93, 8.444, 9.123], [9.141, 2.335, 6.807], [9.838, 10.528, 10.629], [0.133, 4.524, 3.478], [8.714, 4.957, 8.379], [1.409, 7.1, 3.708], [5.297, 0.75, 3.019], [0.238, 1.515, 4.361]], "Ta": [[4.222, 0.217, 10.622], [0.763, 5.096, 0.905], [9.747, 6.693, 5.873], [4.49, 5.628, 8.439], [6.447, 7.226, 3.053], [6.479, 0.621, 7.791], [8.505, 10.337, 2.344], [6.841, 4.541, 5.715], [0.149, 7.685, 9.1]]}}, "structure_relaxed_by_dft": {"cubic_cell_side_angstrom": 10.65, "positions_angstrom": {"N": [[8.314, 5.35, 6.735], [2.019, 8.525, 3.017], [2.915, 10.05, 1.323], [4.769, 7.619, 2.462], [0.526, 7.206, 7.107], [6.517, 9.284, 7.687], [0.045, 1.834, 6.084], [1.421, 2.694, 8.51], [7.93, 2.65, 5.576], [6.986, 0.826, 3.267], [10.484, 10.209, 1.567], [1.319, 5.629, 2.813], [9.434, 3.406, 8.117]], "O": [[3.891, 3.813, 8.665], [8.356, 1.145, 7.703], [4.476, 1.792, 4.015], [4.55, 9.986, 3.431], [6.768, 5.573, 4.163], [7.062, 7.427, 9.683], [9.343, 0.857, 3.972], [5.812, 5.432, 7.143], [2.798, 2.235, 6.089], [7.645, 4.886, 9.63], [2.88, 8.634, 6.724], [4.663, 7.554, 8.602], [7.488, 10.506, 5.657], [8.605, 8.157, 6.244], [10.284, 1.252, 9.895], [10.534, 7.49, 4.314], [5.213, 1.208, 6.519], [3.251, 1.816, 10.323], [8.266, 0.11, 0.514], [5.896, 1.073, 9.369], [9.587, 6.237, 8.859], [5.255, 5.562, 10.201], [1.702, 8.708, 8.991], [2.294, 4.224, 0.085], [2.287, 6.708, 5.052], [7.074, 6.26, 1.418], [5.154, 3.608, 5.619], [3.728, 10.313, 8.775], [0.548, 2.939, 3.671], [5.158, 1.016, 1.468], [10.442, 3.887, 10.426], [7.756, 8.732, 2.55], [9.939, 4.487, 2.084], [2.85, 6.038, 7.541], [9.802, 9.236, 9.64], [1.639, 0.187, 7.348], [6.433, 8.157, 4.865], [10.152, 5.027, 4.874], [5.468, 9.355, 10.392], [1.226, 0.43, 3.652], [0.713, 6.761, 0.054]], "Si": [[10.526, 2.765, 9.286], [3.664, 8.912, 2.539], [1.535, 1.775, 7.037], [6.787, 6.018, 10.483], [2.556, 9.649, 7.951], [7.803, 1.17, 4.703], [2.744, 3.132, 9.557], [4.347, 2.215, 5.576], [1.403, 10.028, 2.33], [7.169, 8.912, 6.081], [2.189, 7.166, 6.595], [5.91, 8.44, 9.117], [9.143, 2.317, 6.821], [9.847, 10.543, 10.636], [0.123, 4.517, 3.481], [8.695, 4.952, 8.379], [1.403, 7.103, 3.731], [5.252, 0.747, 3.047], [0.236, 1.517, 4.361]], "Ta": [[4.222, 0.208, 10.643], [0.801, 5.085, 0.907], [9.761, 6.688, 5.902], [4.514, 5.632, 8.411], [6.451, 7.24, 3.02], [6.516, 0.614, 7.768], [8.447, 10.401, 2.318], [6.839, 4.554, 5.69], [0.126, 7.689, 9.124]]}}, "run_times": ["a learned potential's quench at 7 K/ps in LAMMPS, 4 melts to a run, 4 runs (398 to 401 atoms): 5,250 to 5,423 s each on 4 vCPUs (AMD EPYC).", "a learned potential's quench of 6 small cells in LAMMPS (80 atoms): 223 s on 4 vCPUs (AMD EPYC).", "r²SCAN relaxation, 6 runs (80 to 82 atoms): 44 to 96 s each on 16 vCPUs (AMD EPYC, Intel Xeon).", "r²SCAN single point, 6 runs (80 to 82 atoms): 9 to 11 s each on 16 vCPUs (AMD EPYC).", "HSE06 single point, 6 runs (80 to 82 atoms): 19 to 72 s each on 16 vCPUs (AMD EPYC, Intel Xeon)."]}